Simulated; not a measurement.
{"series": "Adsorption of the radicals CH3, NH2, OH and F on Si(100)-(2×1), with one OH and one H on each dimer, and every OH on the same side of the row", "what_changes": "the element", "about": "These values are gathered from the members' own records, and the series may have further members that aren't given here. A pair of members is compared in the methods that have both. The methods disagree on it if two put it in opposite orders, each by more than any stated margin, and it's otherwise too close to tell if one is within that margin. Signs are counted likewise. A percentage is null where the mean size is within the margin. Agreement between methods doesn't show that they're right.", "quantities": [{"quantity": "adsorption energy, in eV", "methods_and_checks": ["Plane-wave PAW DFT, with one adsorbate in a periodic slab's cell. A learned potential proposed the poses, r²SCAN+rVV10 relaxed the best, and the other functionals took its lowest structure, which they relaxed again on metals and left as it was elsewhere, so another form may be lower in them. Each value is for the lowest structure found in which the adsorbate stays whole, counted from the clean slab and the free adsorbate, and is negative for binding. A member that reacted in every start, or in effect in its lowest structure, is missing. Reactions weren't searched for and no barrier was calculated, so a member with no remark on a lower product may be only metastable too. Members can also differ in their cell, as each one's coverage shows, and unlike surfaces in their slab's thickness and in how fully they're ended."], "members": [{"member": "CH3", "note": "0.8 per nm²; C bonded to the surface's Si at 1.87 Å, with 1 Si–Si bond of the slab opened; counted from a metastable form of the clean slab; this state may have a partly filled band, so its energy may depend more than usual on the coverage; the search also met a lower product of a reaction, at -1.35 eV in r²SCAN+rVV10; its class is unchecked against measurements; its own record has a doubt", "r²SCAN+rVV10": -1.1, "rev-vdW-DF2": -1.27, "RPBE-D3": -1.01, "HSE06-D3": -1.13}, {"member": "NH2", "note": "0.8 per nm²; N bonded to the surface's Si at 1.72 Å, with 1 Si–Si bond of the slab opened; counted from a metastable form of the clean slab; on a denser k-mesh than usual; this state may have a partly filled band, so its energy may depend more than usual on the coverage; the search also met a lower product of a reaction, at -2.41 eV in r²SCAN+rVV10; that product may have a partly filled band, so its energy may depend more than usual on the coverage; its class is unchecked against measurements; its own record has a doubt", "r²SCAN+rVV10": -2.02, "rev-vdW-DF2": -2.15, "RPBE-D3": -1.78}, {"member": "OH", "note": "0.8 per nm²; O bonded to the surface's Si at 1.64 Å, hydrogen-bonded, with 1 Si–Si bond of the slab opened; counted from a metastable form of the clean slab; the search also met a lower product of a reaction, at -2.83 eV in r²SCAN+rVV10; that product may have a partly filled band, so its energy may depend more than usual on the coverage; its class is unchecked against measurements; its own record has a doubt", "r²SCAN+rVV10": -2.75, "rev-vdW-DF2": -2.83, "RPBE-D3": -2.54, "HSE06-D3": -2.61, "ωB97M-V": -2.67}, {"member": "F", "note": "0.8 per nm²; F bonded to the surface's Si at 1.62 Å, with 1 Si–Si bond of the slab opened, reaching below the outermost atoms; counted from a metastable form of the clean slab; its class is unchecked against measurements", "r²SCAN+rVV10": -4.02, "rev-vdW-DF2": -4.08, "RPBE-D3": -3.78, "HSE06-D3": -3.8, "ωB97M-V": -3.91}], "agreement": {"margin": 0.05, "all methods": {"on_each_member's_sign": {"agree": 4, "disagree": 0}, "on_each_pair's_order": {"agree": 6, "disagree": 0}}, "rev-vdW-DF2 against r²SCAN+rVV10": {"on_each_member's_sign": {"agree": 4, "disagree": 0}, "on_each_pair's_order": {"agree": 6, "disagree": 0}, "mean_difference": -0.11, "mean_absolute_difference_as_percent_of_the_mean_size": 4.4, "mean_absolute_difference_in_changes_between_members_as_percent_of_their_mean_size": 4.0}, "RPBE-D3 against r²SCAN+rVV10": {"on_each_member's_sign": {"agree": 4, "disagree": 0}, "on_each_pair's_order": {"agree": 6, "disagree": 0}, "mean_difference": 0.195, "mean_absolute_difference_as_percent_of_the_mean_size": 7.9, "mean_absolute_difference_in_changes_between_members_as_percent_of_their_mean_size": 5.1}, "HSE06-D3 against r²SCAN+rVV10": {"on_each_member's_sign": {"agree": 3, "disagree": 0}, "on_each_pair's_order": {"agree": 3, "disagree": 0}, "mean_difference": 0.11, "mean_absolute_difference_as_percent_of_the_mean_size": 5.0, "mean_absolute_difference_in_changes_between_members_as_percent_of_their_mean_size": 8.6}, "ωB97M-V against r²SCAN+rVV10": {"on_each_member's_sign": {"agree": 2, "disagree": 0}, "on_each_pair's_order": {"agree": 1, "disagree": 0}, "mean_difference": 0.095, "mean_absolute_difference_as_percent_of_the_mean_size": 2.8, "mean_absolute_difference_in_changes_between_members_as_percent_of_their_mean_size": 2.4}}}]}